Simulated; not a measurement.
{"title": "Ti dissolved in tetragonal Mo₂N", "series": ["Guests in tetragonal Mo₂N, between the sites", "Guests in tetragonal Mo₂N, on the Mo site", "Ti in conducting nitrides, between the sites", "Ti in conducting nitrides, on a metal's site"], "method": "Plane-wave PAW DFT in our DFT code, in a neutral periodic cell of the ideal crystal, of fixed size, at 0 K, with no zero-point energy or spin–orbit coupling. The learned potential PET-OMat-S 1.0 proposed starting structures, and gives none of the values. r²SCAN relaxed them with quicker settings: a 2×2×2 k-mesh, a smearing of 0.2 eV, coarser grids, larger cores for a host's late metals, and plane waves that fade out around 390 eV. r²SCAN's energies are single points at those structures, on a 6×6×6 mesh (interpolated from a coarser one) with that cutoff at 510 eV and a search for lower electronic and magnetic states, and are extrapolated from a smearing of 0.1 eV to none. PBEsol, RPBE and optB86b-vdW gave single points on the coarse mesh, with spin only where r²SCAN has moments and with those structures stretched to each one's own lattice, and take r²SCAN's correction for the mesh.", "definitions": "A solution energy is that of putting one guest atom in the crystal, and is positive where that costs energy. The guest comes from hexagonal close-packed Ti. A removed host atom joins its own pure element (body-centred cubic Mo; N₂ gas), so energies for different sites aren't for one equilibrium. A relaxation volume is by how much the defect would swell the crystal at a fixed shape (which the bulk modulus also assumes), from the cell's pressure. The strain energy is roughly what that swelling would take off the solution energy, and hasn't been taken off.", "known_errors": "These solution energies haven't been checked against measurements. In tests, a final mesh 1.6 times as dense moved 9 solution energies by 0.03 eV on average (0.9% of their size, and 0.06 eV at most). Cells of twice the size moved 15 solution energies by 0.05 eV on average (1.4% of their size, and 0.19 eV at most). VASP in our DFT code's place moved 9 solution energies by 0.01 eV on average (0.3% of their size, and 0.03 eV at most).", "doubts": ["Some of these results are doubtful; see the notes after them."], "host": {"name": "tetragonal Mo₂N", "structure": "β-Mo₂N type, which is rock salt with ordered vacancies on half the nitrogen sites", "space_group": "I4_1/amd (141)", "r²SCAN lattice constants, Å": [4.254, 4.254, 7.929], "r²SCAN bulk modulus, GPa": 318, "supercell": "96 sites, at least 11.63 Å from their images", "formation energy, eV per atom": {"r²SCAN": -0.32, "PBEsol": -0.41, "RPBE": -0.14, "optB86b-vdW": -0.39}, "r²SCAN mean Bader charges, e": {"Mo": 0.79, "N": -1.57}}, "sites": {"on the Mo site": {"solution energy, eV": {"against pure Mo": {"r²SCAN": -2.5, "PBEsol": -2.23, "RPBE": -2.25, "optB86b-vdW": -2.29}}, "agreement": "r²SCAN, PBEsol, RPBE and optB86b-vdW put it from -2.50 to -2.23 eV, a spread of 11% of r²SCAN's value.", "in r²SCAN": {"guest's nearest atoms' distances, Å": {"N": [2.01, 2.07, 2.07]}, "guest's Bader charge, e": 1.45, "guest's Bader volume, Å³": 9.6, "guest's moment, μB": 0.0, "relaxation volume, Å³": 0.3, "those distances in the perfect crystal, Å": {"N": [2.09, 2.13, 2.13]}, "guest's distance from the site, Å": 0.08, "largest move of a host atom, Å": 0.15, "strain energy of the fixed cell, eV": 0.0, "atoms around the guest (x y z from it, Å)": "N 0.00 0.00 2.01; N 0.00 2.07 -0.03; N 0.00 -2.07 -0.05; Mo 2.13 -0.01 1.93; Mo -2.13 -0.01 1.93; Mo 0.00 -2.16 2.03; Mo 2.23 -0.01 -1.96; Mo -2.23 -0.01 -1.96; Mo 0.00 2.15 2.06; Mo 0.00 -2.13 -2.13; Mo 0.00 2.13 -2.12; Mo 2.13 2.16 0.20; Mo -2.13 2.16 0.20; Mo 2.13 -2.17 0.20; Mo -2.13 -2.17 0.20"}}, "added, as an interstitial": {"solution energy, eV": {"r²SCAN": 4.52, "PBEsol": 4.61, "RPBE": 4.32, "optB86b-vdW": 4.39}, "agreement": "r²SCAN, PBEsol, RPBE and optB86b-vdW put it from 4.32 to 4.61 eV, a spread of 6% of r²SCAN's value.", "in r²SCAN": {"form": "The guest lies off the sites, 0.7 Å from the nearest. Empty or shared sites: Mo (0.7 Å from the guest), Mo (3.5 Å from the guest). An atom of Mo (2.3 Å from the guest) lies off the sites, 2.16 Å from an atom of N. An atom of Mo (4.2 Å from the guest) lies off the sites, 2.04 Å from an atom of N.", "guest's nearest atoms' distances, Å": {"N": [2.0, 2.08, 2.23], "Mo": [2.28, 2.45]}, "guest's Bader charge, e": 1.26, "guest's Bader volume, Å³": 8.7, "guest's moment, μB": 0.0, "relaxation volume, Å³": 19.6, "atoms around the guest (x y z from it, Å)": "N 0.55 -0.14 1.92; N 0.51 2.01 -0.18; N 0.60 -2.13 -0.30; Mo 2.02 -0.56 -0.90; Mo -1.67 -0.18 1.78; Mo -1.61 2.11 -0.23; Mo -1.64 -0.12 -2.25; Mo -1.57 -2.33 -0.16; Mo 0.59 2.01 1.89; Mo 0.54 -2.27 1.78; Mo 0.64 1.99 -2.27; Mo 2.67 -0.14 1.66; Mo 2.67 2.06 -0.23; Mo 0.55 -2.32 -2.43; N -1.51 2.00 -2.31", "strain energy of the fixed cell, eV": 0.33}}}, "notes_on_the_results": {"doubts": ["With the quicker settings the perfect supercell distorts by itself, and gains 0.18 eV. Its defects may distort it differently, so their energies are uncertain by about that much.", "In r²SCAN this ideal crystal would gain by forming vacancies at any chemical potentials, so a real one probably differs from it, and nothing is given for an equilibrium.", "In r²SCAN the guest and a vacancy on the Mo sites still repel by 0.33 eV when 4.98 Å apart. If that comes from the cell's size, that site's solution, binding and activation energies are off by up to as much."]}, "run_times": ["r²SCAN relaxation of the perfect supercell, in our DFT code (96 atoms): 57 s on 16 vCPUs (AMD EPYC).", "r²SCAN single points at the full cutoff, on the fine mesh with a search for lower electronic states, and on the coarse mesh, in our DFT code, 8 runs (96 to 97 atoms): 652 to 1,244 s each on 16 vCPUs (AMD EPYC).", "single points in PBEsol, RPBE, optB86b-vdW, in our DFT code, 3 runs (96 to 97 atoms): 130 to 623 s each on 8 vCPUs (AMD EPYC).", "relaxations of a reference crystal or molecule in each functional, in our DFT code, 8 runs (1 to 6 atoms): 6 to 93 s each on 8 vCPUs (AMD EPYC).", "a search for single sites' forms with the learned potential PET-OMat-S 1.0, which only proposes structures (96 atoms): 60 s on 4 vCPUs (AMD EPYC).", "r²SCAN relaxations of one site, in our DFT code (96 atoms): 249 s on 8 vCPUs (AMD EPYC).", "a search for forms and paths with the learned potential PET-OMat-S 1.0, which only proposes structures (97 atoms): 2,831 s on 8 vCPUs (AMD EPYC).", "a stretch of the search for the lowest path, which is many r²SCAN relaxations and elastic bands, in our DFT code, 6 runs (97 atoms): 3 to 3,227 s each on 16 vCPUs (AMD EPYC).", "single points in HSE06, in our DFT code (97 atoms): 1,073 s on 32 vCPUs (Intel Xeon)."]}